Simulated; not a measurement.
{"film": "amorphous In–Ga oxide (In:Ga = 1:5)", "defect": "an added O₂ molecule", "series": "O₂ molecules in amorphous In–Ga oxide (In:Ga = 1:5), from site to site", "method": "Plane-wave PAW DFT in our DFT code, at the one k-point (¼, ¼, ¼) and at the film's own fixed lattice. r²SCAN found the structures, with the middle of a smooth cutoff at 330 eV in the searches and then at 540 eV. HSE06, DD-PBE0 and HISS are single points at those structures, at 510 eV. DD-PBE0 has 1/ε∞ = 0.298 of exact exchange, by the film's calculated ε∞, and HISS is a double range-separated hybrid. An even number of electrons was relaxed without spin, and then tested for a lower magnetic state in r²SCAN, but not in the hybrids. \"HSE06, relaxed\" is no single point, but has each structure converged again in HSE06. At each charge DFT relaxed starting structures about the site. Where a first round of those gave a form of the wanted sort, with an even number of electrons, a learned potential proposed more. The lowest form of that sort was taken, which needn't be the lowest in the cell. Where hops were searched, it then settled, step by step, into any lower minimum that it reaches with its charge kept, either over less than 0.2 eV or, if that minimum is no hop away, by a way no higher than its lowest hop. The film wasn't annealed about it. The two added O stay bonded: as a molecule at 0, a superoxide at −1 and a peroxide at −2. Unlike other even forms, the molecule was relaxed with spin, as a triplet, and has to keep at least 1.4 of its spin of 2 on its own atoms. Two separate added O may lie lower, and so may the charge −4, as two oxide ions. The first starts lay within about 3.5 Å of the chosen O, and were followed wherever they relaxed to. No dispersion correction was added, which would lower a molecule's energy in the film. Its turning and rattling are treated as harmonic vibrations, which is crude in a wide void. A hop moves the defect by over 1.5 Å, or changes which anions are bonded to each other. It keeps its charge all the way, and in r²SCAN has a barrier back of at least 0.15 eV. Ways on which the charge leaves for a band weren't aimed at, and don't count. A hop may only cross the void that it's in, and leaving that can take several times as much, so the lowest doesn't show how mobile it is. It starts beside its cell's widest void, so the barriers to leaving that are probably higher than those between narrower places. Only the triplet's moves to other voids were aimed at, and at most sites only to those in which the molecule has at least 1.6 of its spin. That shuts out narrow voids, and any where it shares its spin with the film's O. A way counts if it keeps 1.4 at every minimum, though it may have less at a saddle. Splitting, or bonding to the film's O as a singlet, may be easier. A hop's barrier is r²SCAN's highest saddle over the start, with no zero-point energy or correction for images. Where it has several, those within 0.1 eV of that one were tested too, and some lower ones, as where its prefactor is large. Its rate adds the waiting time over any of them that lengthens the wait by a quarter or more in some method. An untested one may still be the slowest. A rate is along that one way, and counts no time in any minimum but the start. A hop's end may fall further. A single hop may be undone, so these aren't the activation energies of diffusion. Climbing-image nudged elastic bands (NEBs) ran towards the likeliest neighbouring minima. A saddle was sought at each hump, and any that converged was relaxed down both sides, until saddles, or NEBs with no hump, joined the two ends, or a few rounds had run. The lowest hops found are given, with each sort of end in turn. Rates are from harmonic transition-state theory with quantum modes and no thermal expansion, times Skodje and Truhlar's tunnelling factor for a parabolic barrier. A prefactor is one saddle's rate divided by exp(−barrier/kT), so it includes the zero-point energy, which the barrier leaves out. Every method's rate has r²SCAN's prefactor, in which any other mode within 15 cm⁻¹ of zero counts as 15. The modes are the whole cell's, at the lower cutoff. Structures and charges are r²SCAN's. A way that was still unjoined after a few rounds of NEBs was dropped, unless those put it under every joined hop, in which case more were run. In, Ga and Zn count as bonded to O, F or N within 2.65, 2.35 and 2.5 Å, and to Cl within 0.35 more. Two anions are bonded within 2.1 Å, or 2.3 with Cl. A metal's count of O leaves out an added O₂. Its bond to O is broken or made if it passes that length by 0.15 Å on both sides.", "film's_making": "The film is modelled by 8 cubic, periodic and stoichiometric cells of 180 atoms, with no surface and no hydrogen of their own. A learned potential cooled each from a melt, at 10 K/ps from 1,900 to 700 K, at no pressure. r²SCAN relaxed the cells to zero pressure, though a cube keeps a shear stress of about 1 GPa, and aged them: it put a vacancy (neutral, and +2) or a proton at each O, or a hydride beside each metal atom, relaxed, undid that and relaxed again, and kept any form that was over 0.04 eV lower with no O–O or metal–metal bond. A wider search can still find lower ones. A sputtered or ALD film isn't made so, and its structure may differ.", "known_errors": "At 14 sites of seven such defects in two compositions, r²SCAN's search was repeated with about twice the starts and paths. Two, of F and Cl in an O's place, found lower starts and hadn't ended. Of the others' 14 lowest barriers, eight stayed within 0.05 eV, and six fell, by 3 to 23%, so a lower hop is often missed. Converged again in cells four times as large, in r²SCAN at the lower cutoff, 13 barriers moved by 0.06 eV (root mean square; 4% of their mean), and one of them by about 20%. Another, which moves 26 atoms, didn't converge there. At the same structures, 94 r²SCAN barriers, none of them O₂'s, differed in VASP by 0.05 eV (root mean square; 4% of their mean), and the oxide ion's by 9%. Against the RPA at the same structures, 131 barriers of F, Cl, N₂ and the oxide ion differed by 8% in r²SCAN, 4% in HSE06, 5% in DD-PBE0 and 14% in HISS (root mean squares, over their mean of 1.3 eV). These defects' prefactors weren't tested, and nor was the harmonic approximation.", "lab_check": "We know of no measured barrier or rate that is surely this defect's, so these values are unchecked.", "cell": {"atoms": "In12 Ga60 O108", "side_Å": 13.13, "film's_density_g/cm³": 5.5}, "site": "cell 6, site 125, an O that was chosen beside its cell's widest void", "charges": [{"charge": "0", "start": {"it_is": "a triplet O₂ molecule", "bonds": ["O–O at 1.205 Å"], "its_anions": [{"atom": "O", "its_metals_(and_how_many_O_each_has)": "none", "Bader_charge_e": 0.0, "spin": 0.97}, {"atom": "O", "its_metals_(and_how_many_O_each_has)": "none", "Bader_charge_e": -0.06, "spin": 0.93}]}, "other_charges'_lowest_forms,_with_electrons_at_the_conduction_edge": {"−1": {"away_Å": 2.1, "over_this_start,_with_that_move_but_no_barrier_eV": {"r²SCAN": -0.29, "HSE06": -0.49, "DD-PBE0": -0.98, "HISS": -0.93, "HSE06, relaxed": -0.52}}, "−2": {"away_Å": 2.8, "over_this_start,_with_that_move_but_no_barrier_eV": {"r²SCAN": -1.14, "HSE06": -1.43, "DD-PBE0": -2.37, "HISS": -2.13, "HSE06, relaxed": -1.49}}}, "search": "12 relaxations at neighbouring places, 9 NEBs and 5 saddles, some of which may be the same", "hops": [{"hop": "O₂ moves to another place", "its_move_Å": 5.04, "saddles_on_the_way": 1, "film's_change": {"furthest_move": "O by 5.70 Å", "move_over_0.5_Å": "2 O", "bonds_broken": "1 Ga–O"}, "saddle": {"its_unstable_mode_moves_most": "O", "bonds": ["O–O at 1.228 Å"], "its_anions": [{"atom": "O", "its_metals_(and_how_many_O_each_has)": "Ga at 2.30 Å (4 O)", "Bader_charge_e": -0.09, "spin": 0.88}, {"atom": "O", "its_metals_(and_how_many_O_each_has)": "Ga at 2.33 Å (4 O)", "Bader_charge_e": -0.14, "spin": 0.81}], "moving_O's_metals": "Ga at 2.33 Å (4 O)", "atoms_within_3.5_Å_of_the_moving_O_xyz": "O 0.00 0.00 0.00; O 0.02 1.21 0.18; Ga -2.11 0.23 -0.97; O -0.93 -0.53 -2.24; O 2.39 0.82 0.14; O -2.45 -0.35 0.77; O 0.19 0.47 2.66; Ga 1.67 1.18 1.79; Ga -1.55 -0.03 2.34; O 0.98 -2.61 -1.04; In 2.65 -1.26 -0.60; O -1.94 2.11 -0.96; O 0.64 1.98 -2.25; Ga -0.50 -2.30 -2.08; Ga 2.38 1.80 -1.47; O 2.52 -0.03 -2.30", "imaginary_wavenumber_cm⁻¹": 104}, "end": {"it_is": "a triplet O₂ molecule", "bonds": ["O–O at 1.211 Å"], "its_anions": [{"atom": "O", "its_metals_(and_how_many_O_each_has)": "none", "Bader_charge_e": -0.09, "spin": 0.89}, {"atom": "O", "its_metals_(and_how_many_O_each_has)": "none", "Bader_charge_e": -0.06, "spin": 0.91}]}, "end_over_the_start_eV": {"r²SCAN": 0.85, "HSE06": 0.92, "DD-PBE0": 0.89, "HISS": 0.85, "HSE06, relaxed": 0.91}, "barrier_eV": {"r²SCAN": 1.78, "HSE06": 1.95, "DD-PBE0": 1.97, "HISS": 2.02, "HSE06, relaxed": 1.91}, "barrier's_range_across_methods": {"eV": 0.25, "percent_of_their_mean": 13}, "zero-point_change_eV": 0.02, "rates": {"100 °C": {"prefactor_THz": 0.78, "log10_of_the_rate_per_second": {"r²SCAN": -12.1, "HSE06": -14.4, "DD-PBE0": -14.7, "HISS": -15.5, "HSE06, relaxed": -13.9}, "range_in_decades": 3.4}, "250 °C": {"prefactor_THz": 0.79, "log10_of_the_rate_per_second": {"r²SCAN": -5.2, "HSE06": -6.9, "DD-PBE0": -7.0, "HISS": -7.6, "HSE06, relaxed": -6.5}, "range_in_decades": 2.4}, "400 °C": {"prefactor_THz": 0.79, "log10_of_the_rate_per_second": {"r²SCAN": -1.4, "HSE06": -2.7, "DD-PBE0": -2.8, "HISS": -3.3, "HSE06, relaxed": -2.4}, "range_in_decades": 1.9}}}], "barriers_of_the_other_hops_that_were_found,_in_r²SCAN_at_the_lower_cutoff_eV": [2.5], "notes": ["In r²SCAN, HSE06, DD-PBE0, HISS and relaxed HSE06, another charge's lowest form lies under the top of every hop that was found, so it may sooner change its charge in a film that has free electrons. Doing so in place may take more."]}], "note_on_the_runs": "A run of rough relaxations has up to four, with the time of all and the steps of the longest.", "run_times": ["rough r²SCAN relaxations of a search, in our DFT code, 3 runs (182 atoms): 710 to 1,330 s each on 8 vCPUs (AMD EPYC, Intel Xeon).", "rough r²SCAN bands, with their saddles and descents, in our DFT code, 9 runs (182 atoms): 381 to 10,694 s each on 8 vCPUs (AMD EPYC, Intel Xeon).", "r²SCAN saddle search and single point, in our DFT code (182 atoms): 425 s on 16 vCPUs (AMD EPYC).", "single points in HSE06, DD-PBE0, HISS, with the search for lower states, in our DFT code, 2 runs (182 atoms): 255 to 348 s each on one H100.", "HSE06 saddle search and single point, in our DFT code (182 atoms): 101 s on one H100.", "r²SCAN relaxation and single point, in our DFT code (182 atoms): 474 s on 16 vCPUs (AMD EPYC).", "HSE06 relaxation and single point, in our DFT code (182 atoms): 95 s on one H100.", "the whole cell's rough r²SCAN force constants, by finite differences, in our DFT code, 2 runs (182 atoms): 339 to 398 s each on one H100."]}